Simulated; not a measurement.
{"material": "P6₃/mmc MoSe₂(0001) on P6₃/mmc Li₃P(10-10)", "family": "junctions of semiconductors and insulators", "design": {"substrate": "Li3P", "film": "MoSe2", "fit": 1}, "method": "One abrupt interface between two stoichiometric slabs in vacuum, at 0 K, with the film strained to the substrate. Indices are on the axes of each space group's standard setting. Each crystal was relaxed beforehand in r²SCAN+rVV10 in VASP. The learned potential PET-MAD ranked its faces and endings, and with D3 chose the arrangement, and but for magnetic metals and some other magnets set the film's thinning and inner displacements and each slab's far face, which DFT holds as they are. r²SCAN+rVV10 in our DFT code (PAW, 480 eV, dipole correction) relaxed up to 6 Å on each side of the interface, and the same atoms of each slab alone, for up to three pairs of endings. The values are those of the pair with the highest work of separation less the cost of its two cuts, which is the potential's less what the bare slabs gain in DFT. Band edges are those of the unstrained bulk crystals in HSE06, plus any spin–orbit shift from r²SCAN in VASP, lined up by the atoms' potentials in each slab's middle, and followed to the interface along any field there.", "check_against_measurements": {"summary": "The valence offsets were compared with published measurements on 103 pairs, whatever face was measured, and the conduction offsets on 40, many of them derived from measured gaps. They were 0.91 and 0.93 eV off (root mean square). Half of the valence offsets were within 0.38 eV, but 19 missed by over 1 eV, and the worst by 3.9 eV. Sorted afterwards, those with a face that is said to be made neutral by a partly filled plane, or with a warning of a field, did no better than predicting no change, and those with a gap of over 6 eV were about 1.2 eV off. The work and the dipole are unchecked. About a fifth of the library was added after this comparison: most of its magnets, ordered alloys and semimetals, every crystal of over 24 atoms, and those with Pr, Nd or a noble gas.", "properties": {"valence offset": {"bar": "missed, with a mean error in a change of 0.92 eV, against a bar of 0.35 and 1.76 for predicting no change", "least_change_taken_as_resolved": "0.95 eV"}, "conduction offset": {"bar": "missed, with a mean error in a change of 0.70 eV, against a bar of 0.35 and 1.42 for predicting no change", "least_change_taken_as_resolved": "0.95 eV"}}}, "warnings": ["Nothing tests how far the two crystals would react in time, or whether this interface could be grown. Other faces, endings or oxygen contents can give very different values."], "caution": "Some of these results are doubtful; see the notes after them.", "substrate": {"formula": "Li3P", "space_group": "P6_3/mmc", "lattice_lengths_A": [4.221, 4.221, 7.534], "face": "(10-10)", "cells_in_the_ending": 1, "outer_planes_before_relaxing": "Li, Li₂P at 1.2 Å, Li₂P at 2.4 Å (the cut goes through a plane of Li₂, and leaves it partly filled, with Li)", "on_the_relaxed_bare_face": "each element's outermost atom lies at a depth of 0.0 Å for Li and 1.2 Å for P", "hse06_gap_eV": 1.28, "r2scan_rvv10_gap_without_spin_orbit_coupling_eV": 1.05, "spin_orbit_coupling_included": false, "bare_ionisation_energy_eV": 3.39, "bare_electron_affinity_eV": 2.1}, "film": {"formula": "MoSe2", "space_group": "P6_3/mmc", "lattice_lengths_A": [3.31, 3.31, 13.126], "face": "(0001)", "cells_in_the_ending": 1, "outer_planes_before_relaxing": "Se, Mo at 1.7 Å", "on_the_relaxed_bare_face": "each element's outermost atom lies at a depth of 0.0 Å for Se and 1.7 Å for Mo", "note": "The lattice lengths are the unstrained crystal's, and the bare levels the strained film's.", "hse06_gap_eV": 1.4, "r2scan_rvv10_gap_without_spin_orbit_coupling_eV": 1.0, "spin_orbit_coupling_included": true, "bare_ionisation_energy_eV": 5.3, "bare_electron_affinity_eV": 3.9}, "fit": "7 cells of MoSe₂(0001) on 2 of Li₃P(10-10), with [1-540] along [1-210], in 63.6 Å² and 196 atoms; the film is strained by −0.7% and −3.6% in the plane and +1.5% along its normal", "values": {"valence_offset_eV": -0.7, "conduction_offset_eV": -0.58, "work_of_separation_J_per_m2": 0.33, "shortest_distance_across_A": 2.65, "interface_dipole_eV": 1.21, "alignment": "staggered (type II), with the lower conduction edge in MoSe₂ and the higher valence edge in Li₃P"}, "standard_errors": {}, "definitions": {"valence_offset_eV": "The film's valence edge less the substrate's.", "conduction_offset_eV": "The film's conduction edge less the substrate's.", "work_of_separation_J_per_m2": "The energy to part the interface into two relaxed slabs, with the film still strained.", "shortest_distance_across_A": "The shortest distance between an atom of the substrate and one of the film.", "interface_dipole_eV": "How far joining raises the film's levels against the substrate's, from where a common vacuum level puts them."}, "search": ["the learned potential PET-MAD, with D3's dispersion, relaxed 32 placings, and has a work of separation of 0.50 J/m² for this one", "Li₃P ends, before relaxing and in one cell of its face, in Li, Li₂P at 1.2 Å, Li₂P at 2.4 Å (the cut goes through a plane of Li₂, and leaves it partly filled, with Li)", "MoSe₂ ends, before relaxing and in one cell of its face, in Se, Mo at 1.7 Å"], "other_endings": [], "bonding": "shortest distance across 2.65 Å (Se–Li, the film's atom first); contacts within 1.17 times their covalent radii and 0.7 Å of both atoms' shortest: Se–Li 6.3 per nm² at 2.65–2.89 Å", "structure": {"cell_A": [[-8.442, 0.0, 0.0], [-4.221, -7.534, 0.0], [0.0, 0.0, 64.0]], "symbols": "Li Li Li P Li Li P Li Li Li Li P Li Li P Li Li Li Li P Li Li P Li Li Li Li P Li Li P Li Li Li Li P Li Li P Li Li Li Li P Li Li P Li Li Li Li P Li Li P Li Li Li Li P Li Li P Li Li Li Li P Li Li P Li Li Li Li P Li Li P Li Li Li Li P Li Li P Li Li Li Li P Li Li P Li Li Li Li P Li Li P Li Li Li Li P Li Li P Li Se Mo Se Se Mo Se Se Mo Se Se Mo Se Se Mo Se Se Mo Se Se Mo Se Se Mo Se Se Mo Se Se Mo Se Se Mo Se Se Mo Se Se Mo Se Se Mo Se Se Mo Se Se Mo Se Se Mo Se Se Mo Se Se Mo Se Se Mo Se Se Mo Se Se Mo Se Se Mo Se Se Mo Se Se Mo Se Se Mo Se Se Mo Se Se Mo Se", "substrate_atoms": 112, "positions_from_the_learned_potential_A": [[-6.33, -1.88, 6.53], [-4.22, -4.33, 7.8], [-4.22, -6.98, 7.8], [-4.22, -1.89, 7.74], [-6.33, -3.13, 8.93], [-6.33, -0.64, 8.94], [-6.33, -5.65, 8.8], [-8.44, -1.89, 10.16], [-8.44, -5.66, 10.11], [-6.33, -4.4, 11.34], [-6.33, -6.9, 11.34], [-6.33, -1.88, 11.36], [-8.44, -3.13, 12.56], [-8.44, -0.63, 12.56], [-8.44, -5.65, 12.56], [-6.33, -1.88, 13.77], [-6.33, -5.65, 13.77], [-4.22, -4.4, 14.99], [-4.22, -6.9, 14.99], [-4.22, -1.88, 14.99], [-6.33, -3.13, 16.21], [-6.33, -0.63, 16.21], [-6.33, -5.65, 16.21], [-8.44, -1.88, 17.43], [-8.44, -5.65, 17.43], [-6.33, -4.4, 18.65], [-6.33, -6.9, 18.65], [-6.33, -1.88, 18.65], [-8.44, -3.13, 19.87], [-8.44, -0.63, 19.87], [-8.44, -5.65, 19.87], [-6.33, -1.88, 21.09], [-6.33, -5.65, 21.09], [-4.22, -4.4, 22.3], [-4.22, -6.9, 22.3], [-4.22, -1.88, 22.3], [-6.33, -3.13, 23.52], [-6.33, -0.63, 23.52], [-6.33, -5.65, 23.52], [-8.44, -1.88, 24.74], [-8.44, -5.65, 24.74], [-6.33, -4.4, 25.96], [-6.33, -6.9, 25.96], [-6.33, -1.88, 25.96], [-8.44, -3.12, 27.19], [-8.44, -0.64, 27.2], [-8.44, -5.64, 27.12], [-6.33, -1.88, 28.47], [-6.33, -5.64, 28.33], [-4.21, -4.39, 29.61], [-4.22, -6.89, 29.58], [-4.22, -1.87, 29.74], [-6.3, -3.19, 30.83], [-6.32, -0.55, 30.82], [-6.31, -5.64, 30.69], [-8.44, -5.58, 32.01], [-2.1, -1.88, 6.53], [-8.44, -4.33, 7.8], [-8.44, -6.98, 7.8], [-8.44, -1.89, 7.74], [-2.11, -3.13, 8.93], [-2.11, -0.64, 8.94], [-10.55, -5.65, 8.8], [-4.22, -1.89, 10.16], [-4.22, -5.66, 10.11], [-10.55, -4.4, 11.34], [-10.55, -6.9, 11.34], [-2.11, -1.88, 11.36], [-4.22, -3.13, 12.56], [-4.22, -0.63, 12.56], [-4.22, -5.65, 12.56], [-2.11, -1.88, 13.77], [-10.55, -5.65, 13.77], [-8.44, -4.4, 14.99], [-8.44, -6.9, 14.99], [-8.44, -1.88, 14.99], [-2.11, -3.13, 16.21], [-2.11, -0.63, 16.21], [-10.55, -5.65, 16.21], [-4.22, -1.88, 17.43], [-4.22, -5.65, 17.43], [-10.55, -4.4, 18.65], [-10.55, -6.9, 18.65], [-2.11, -1.88, 18.65], [-4.22, -3.13, 19.87], [-4.22, -0.63, 19.87], [-4.22, -5.65, 19.87], [-2.11, -1.88, 21.09], [-10.55, -5.65, 21.09], [-8.44, -4.4, 22.3], [-8.44, -6.9, 22.3], [-8.44, -1.88, 22.3], [-2.11, -3.13, 23.52], [-2.11, -0.63, 23.52], [-10.55, -5.65, 23.52], [-4.22, -1.88, 24.74], [-4.22, -5.65, 24.74], [-10.55, -4.4, 25.96], [-10.55, -6.9, 25.96], [-2.11, -1.88, 25.96], [-4.23, -3.12, 27.2], [-4.22, -0.63, 27.21], [-4.22, -5.65, 27.12], [-2.11, -1.9, 28.48], [-10.55, -5.65, 28.33], [-8.44, -4.39, 29.61], [-8.44, -6.88, 29.63], [-8.44, -1.87, 29.74], [-2.1, -3.2, 30.86], [-2.12, -0.55, 30.83], [-10.54, -5.63, 30.68], [-4.18, -5.73, 31.96], [-11.51, -6.13, 57.47], [-3.66, -4.35, 55.79], [-11.51, -6.13, 54.12], [-3.7, -4.35, 50.82], [-11.55, -6.14, 49.13], [-3.7, -4.35, 47.45], [-11.53, -6.14, 44.16], [-3.68, -4.35, 42.48], [-11.53, -6.14, 40.79], [-3.71, -4.37, 37.49], [-11.57, -6.16, 35.82], [-3.73, -4.36, 34.17], [-2.46, -2.91, 57.47], [-3.06, -1.12, 55.79], [-2.46, -2.91, 54.12], [-3.09, -1.12, 50.82], [-2.5, -2.91, 49.13], [-3.09, -1.12, 47.45], [-2.49, -2.91, 44.16], [-3.08, -1.12, 42.48], [-2.49, -2.91, 40.79], [-3.11, -1.15, 37.5], [-2.51, -2.92, 35.81], [-3.11, -1.14, 34.13], [-8.49, -5.06, 57.47], [-9.09, -3.27, 55.79], [-8.49, -5.06, 54.12], [-9.12, -3.27, 50.82], [-8.53, -5.06, 49.13], [-9.12, -3.27, 47.45], [-8.52, -5.06, 44.16], [-9.11, -3.27, 42.48], [-8.52, -5.06, 40.79], [-9.14, -3.28, 37.5], [-8.56, -5.07, 35.84], [-9.14, -3.3, 34.14], [-7.89, -1.83, 57.47], [-0.04, -0.04, 55.79], [-7.89, -1.83, 54.12], [-0.08, -0.04, 50.82], [-7.93, -1.83, 49.13], [-0.08, -0.04, 47.45], [-7.91, -1.83, 44.16], [-0.06, -0.04, 42.48], [-7.91, -1.83, 40.79], [-0.1, -0.07, 37.49], [-7.94, -1.86, 35.81], [-0.1, -0.06, 34.14], [-5.48, -3.98, 57.47], [-6.07, -2.19, 55.79], [-5.48, -3.98, 54.12], [-6.11, -2.19, 50.82], [-5.52, -3.98, 49.13], [-6.11, -2.2, 47.45], [-5.5, -3.98, 44.16], [-6.1, -2.2, 42.48], [-5.5, -3.98, 40.79], [-6.14, -2.21, 37.5], [-5.54, -3.99, 35.83], [-6.12, -2.22, 34.14], [-4.87, -0.75, 57.47], [-9.69, -6.5, 55.79], [-4.88, -0.75, 54.12], [-9.73, -6.5, 50.82], [-4.91, -0.75, 49.13], [-9.73, -6.5, 47.45], [-4.9, -0.76, 44.16], [-9.71, -6.5, 42.48], [-4.9, -0.76, 40.79], [-9.75, -6.53, 37.5], [-4.92, -0.8, 35.82], [-9.74, -6.54, 34.17], [-6.08, -7.21, 57.47], [-6.67, -5.42, 55.79], [-6.08, -7.21, 54.12], [-6.71, -5.42, 50.82], [-6.12, -7.21, 49.13], [-6.71, -5.42, 47.45], [-6.1, -7.21, 44.16], [-6.7, -5.43, 42.48], [-6.11, -7.21, 40.79], [-6.73, -5.45, 37.5], [-6.14, -7.25, 35.83], [-6.73, -5.45, 34.19]], "relaxed_positions_A": [[-6.33, -1.88, 6.53], [-4.22, -4.33, 7.8], [-4.22, -6.98, 7.8], [-4.22, -1.89, 7.74], [-6.33, -3.13, 8.93], [-6.33, -0.64, 8.94], [-6.33, -5.65, 8.8], [-8.44, -1.89, 10.16], [-8.44, -5.66, 10.11], [-6.33, -4.4, 11.34], [-6.33, -6.9, 11.34], [-6.33, -1.88, 11.36], [-8.44, -3.13, 12.56], [-8.44, -0.63, 12.56], [-8.44, -5.65, 12.56], [-6.33, -1.88, 13.77], [-6.33, -5.65, 13.77], [-4.22, -4.4, 14.99], [-4.22, -6.9, 14.99], [-4.22, -1.88, 14.99], [-6.33, -3.13, 16.21], [-6.33, -0.63, 16.21], [-6.33, -5.65, 16.21], [-8.44, -1.88, 17.43], [-8.44, -5.65, 17.43], [-6.33, -4.4, 18.65], [-6.33, -6.9, 18.65], [-6.33, -1.88, 18.65], [-8.44, -3.13, 19.87], [-8.44, -0.63, 19.87], [-8.44, -5.65, 19.87], [-6.33, -1.88, 21.09], [-6.33, -5.65, 21.09], [-4.22, -4.4, 22.3], [-4.22, -6.9, 22.3], [-4.22, -1.88, 22.3], [-6.33, -3.13, 23.52], [-6.33, -0.63, 23.52], [-6.33, -5.65, 23.52], [-8.44, -1.88, 24.74], [-8.44, -5.65, 24.74], [-6.33, -4.4, 25.96], [-6.33, -6.9, 25.96], [-6.33, -1.88, 25.96], [-8.44, -3.13, 27.17], [-8.44, -0.63, 27.18], [-8.44, -5.65, 27.14], [-6.33, -1.89, 28.45], [-6.33, -5.64, 28.33], [-4.21, -4.39, 29.6], [-4.22, -6.9, 29.56], [-4.22, -1.87, 29.74], [-6.31, -3.18, 30.83], [-6.33, -0.56, 30.78], [-6.32, -5.64, 30.72], [-8.45, -5.59, 31.99], [-2.1, -1.88, 6.53], [-8.44, -4.33, 7.8], [-8.44, -6.98, 7.8], [-8.44, -1.89, 7.74], [-2.11, -3.13, 8.93], [-2.11, -0.64, 8.94], [-10.55, -5.65, 8.8], [-4.22, -1.89, 10.16], [-4.22, -5.66, 10.11], [-10.55, -4.4, 11.34], [-10.55, -6.9, 11.34], [-2.11, -1.88, 11.36], [-4.22, -3.13, 12.56], [-4.22, -0.63, 12.56], [-4.22, -5.65, 12.56], [-2.11, -1.88, 13.77], [-10.55, -5.65, 13.77], [-8.44, -4.4, 14.99], [-8.44, -6.9, 14.99], [-8.44, -1.88, 14.99], [-2.11, -3.13, 16.21], [-2.11, -0.63, 16.21], [-10.55, -5.65, 16.21], [-4.22, -1.88, 17.43], [-4.22, -5.65, 17.43], [-10.55, -4.4, 18.65], [-10.55, -6.9, 18.65], [-2.11, -1.88, 18.65], [-4.22, -3.13, 19.87], [-4.22, -0.63, 19.87], [-4.22, -5.65, 19.87], [-2.11, -1.88, 21.09], [-10.55, -5.65, 21.09], [-8.44, -4.4, 22.3], [-8.44, -6.9, 22.3], [-8.44, -1.88, 22.3], [-2.11, -3.13, 23.52], [-2.11, -0.63, 23.52], [-10.55, -5.65, 23.52], [-4.22, -1.88, 24.74], [-4.22, -5.65, 24.74], [-10.55, -4.4, 25.96], [-10.55, -6.9, 25.96], [-2.11, -1.88, 25.96], [-4.22, -3.13, 27.18], [-4.22, -0.63, 27.19], [-4.22, -5.65, 27.14], [-2.11, -1.88, 28.45], [-10.55, -5.64, 28.33], [-8.43, -4.39, 29.58], [-8.44, -6.89, 29.59], [-8.44, -1.88, 29.75], [-2.1, -3.19, 30.81], [-2.12, -0.56, 30.81], [-10.55, -5.64, 30.71], [-4.2, -5.73, 31.97], [-11.54, -6.13, 57.51], [-3.69, -4.35, 55.83], [-11.54, -6.13, 54.16], [-3.73, -4.35, 50.85], [-11.58, -6.14, 49.17], [-3.73, -4.35, 47.49], [-11.56, -6.14, 44.2], [-3.71, -4.35, 42.52], [-11.56, -6.14, 40.83], [-3.71, -4.37, 37.54], [-11.56, -6.16, 35.86], [-3.72, -4.36, 34.19], [-2.49, -2.91, 57.51], [-3.09, -1.12, 55.83], [-2.5, -2.91, 54.16], [-3.12, -1.12, 50.85], [-2.53, -2.91, 49.17], [-3.12, -1.12, 47.49], [-2.52, -2.91, 44.2], [-3.11, -1.12, 42.52], [-2.52, -2.91, 40.83], [-3.11, -1.15, 37.54], [-2.51, -2.93, 35.85], [-3.11, -1.14, 34.17], [-8.52, -5.06, 57.51], [-9.12, -3.27, 55.83], [-8.53, -5.06, 54.16], [-9.15, -3.27, 50.85], [-8.56, -5.06, 49.17], [-9.15, -3.27, 47.49], [-8.55, -5.06, 44.2], [-9.14, -3.27, 42.52], [-8.55, -5.06, 40.83], [-9.14, -3.29, 37.54], [-8.55, -5.08, 35.88], [-9.14, -3.3, 34.17], [-7.92, -1.83, 57.51], [-0.07, -0.04, 55.83], [-7.92, -1.83, 54.16], [-0.11, -0.04, 50.85], [-7.96, -1.83, 49.17], [-0.11, -0.04, 47.49], [-7.94, -1.83, 44.2], [-0.1, -0.04, 42.52], [-7.94, -1.83, 40.83], [-0.1, -0.07, 37.54], [-7.94, -1.86, 35.85], [-0.1, -0.07, 34.17], [-5.51, -3.98, 57.51], [-6.1, -2.19, 55.83], [-5.51, -3.98, 54.16], [-6.14, -2.19, 50.85], [-5.55, -3.98, 49.17], [-6.14, -2.2, 47.49], [-5.53, -3.98, 44.2], [-6.13, -2.2, 42.52], [-5.53, -3.98, 40.83], [-6.13, -2.22, 37.55], [-5.55, -4.0, 35.87], [-6.13, -2.22, 34.16], [-4.9, -0.75, 57.51], [-9.72, -6.5, 55.83], [-4.91, -0.75, 54.16], [-9.76, -6.5, 50.85], [-4.94, -0.75, 49.17], [-9.76, -6.5, 47.49], [-4.93, -0.76, 44.2], [-9.74, -6.5, 42.52], [-4.93, -0.76, 40.83], [-9.75, -6.53, 37.55], [-4.93, -0.79, 35.87], [-9.74, -6.54, 34.2], [-6.11, -7.21, 57.51], [-6.71, -5.42, 55.83], [-6.11, -7.21, 54.16], [-6.74, -5.42, 50.85], [-6.15, -7.21, 49.17], [-6.74, -5.42, 47.49], [-6.14, -7.21, 44.2], [-6.73, -5.43, 42.52], [-6.14, -7.21, 40.83], [-6.73, -5.45, 37.56], [-6.14, -7.23, 35.86], [-6.73, -5.45, 34.21]], "largest_force_eV_per_A": 0.034}, "notes_on_the_results": {"warnings": ["Li₃P's bare levels, and so the dipole, are those of its partly filled plane, and may be far from a real surface's. So may the line-up, where the crystals hardly bond."]}, "run_times": ["structure search with the learned potential PET-MAD and D3 (196 atoms): 173 s on 16 vCPUs (AMD EPYC).", "r²SCAN+rVV10 potentials and edges of a bulk crystal in our DFT code, 2 runs (6 to 8 atoms): 4 to 5 s each on 16 vCPUs (AMD EPYC).", "HSE06 band edges of a bulk crystal in our DFT code, 2 runs (6 to 8 atoms): 5 to 9 s each on 16 vCPUs (AMD EPYC).", "r²SCAN+rVV10 relaxation of a slab in our DFT code, 3 runs (84 to 196 atoms): 47 to 699 s each on 16 vCPUs (AMD EPYC, Intel Xeon).", "r²SCAN+rVV10 single point of a slab in our DFT code, 3 runs (84 to 196 atoms): 56 to 1,004 s each on 16 vCPUs (AMD EPYC, Intel Xeon)."]}